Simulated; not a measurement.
{"subject": "Segregation of P to the Σ11 (113)[1-10] symmetric tilt boundary of Mo (bcc)", "series": ["Guests at the Σ11 (113)[1-10] symmetric tilt boundary of Mo (bcc), in which the guest changes", "P at the grain boundaries of Mo (bcc), in which the boundary changes", "P at the Σ11 (113)[1-10] symmetric tilt boundary of bcc metals, in which the host changes"], "method": "Plane-wave PAW r²SCAN, at a cutoff of 450 eV, with no spin–orbit coupling, zero-point energy or entropy. The periodic cell has 168 sites and one guest for every 0.99 nm² of the boundary, 10.0 Å from its images. Its size is fixed, and its second boundary, whose atoms are held, is 13.6 Å away. The learned potential PET-MAD proposed forms at the boundary from 80 starts. r²SCAN relaxed 7 of those forms, mostly the likeliest to be lowest. The perfect crystal, in a cell of 128 sites, was searched likewise. The starts had the guest both on sites and in holes, and an atom that it replaces goes to the perfect crystal. A guest beside a vacancy wasn't tried, and a large one may lie lower there. Relaxations ran to 0.015 eV/Å, looser than the program's default, on 4 k-points with a Gaussian smearing of 0.25 eV. Each energy is a single point on 22 k-points, at a smearing of 0.15 eV, with a search for lower electronic states, extrapolated to no smearing. In those the program solves a few k-points and interpolates to the rest, which isn't its default, and the search's trials take a coarser mesh. The other cells' meshes are about as dense. The other methods are such single points on r²SCAN's lowest structures, scaled to their own volume of Mo: PBEsol (300 eV, lengths × 0.9932) and RPBE (300 eV, lengths × 1.008). Neighbours are an element's atoms up to 1.25 times as far as its nearest. A segregation energy is a form's energy less that of the guest's lowest form in the perfect crystal, so a negative one means that the boundary binds it. Whether the guest would dissolve or precipitate isn't tested.", "known_errors": "In our tests on 14 cases in metals, twice the area moved the lowest segregation energy by 0.04 eV on average (6% of the mean size, and at most 0.20 eV), and the change in the work of separation by 0.05 eV on average (5% of the mean size, and at most 0.39 eV). Harder searches on other potentials found a form over 0.05 eV lower, in the bulk or at the boundary, in none of 40 random cases, and on the faces in 1 of 40.", "lab_check": "This sort missed its lab check, of segregation energies in metals. Differences between guests' enthalpies in one metal were off by 0.43 eV, or 139% of their measured size. The median of three of our higher-energy boundaries stood for a polycrystal. Ours is the lowest site's energy at 0 K, while a measurement is made hot, and averages over many sites.", "clean_boundary": {"method": "r²SCAN", "crystal": "bcc", "sigma": 11, "disorientation_deg": 50.48, "energy_J_m2": 2.032, "excess_volume_A": 0.28, "work_of_separation_J_m2": 4.6, "roomiest_hole_radius_A": 2.22, "roomiest_hole_radius_in_the_bulk_A": 1.76, "repeat_in_coincidence_cells": 1, "found_by": "A search of 5,109 trials on interatomic potentials, ranked by the learned PET-MAD, varied the grains' slide, the boundary's number of atoms and its repeat, at the crystal's composition. r²SCAN relaxed the lowest candidates, and this is the lowest of those that ended soundly, or the simplest that ties with it."}, "in_the_perfect_crystal": [{"form": "in place of Mo", "r²SCAN": {"site_without_the_guest": {"neighbours": "14 Mo at a mean 2.91 Å", "Voronoi_volume_A3": 15.6}, "guest_to_neighbours_A": {"Mo": [2.72, 2.72, 2.72, 2.72, 2.72, 2.72, 2.72, 2.72, 3.14, 3.14, 3.14, 3.14, 3.14, 3.14]}, "guest_Voronoi_volume_A3": 15.5, "largest_move_of_the_host_A": 0.01, "guest_Bader_charge_e": -1.04}}], "at_the_boundary": [{"form": "in place of Mo, 0.2 Å from the plane (the tightest site)", "such_places_per_nm2": 3.04, "r²SCAN": {"site_without_the_guest": {"neighbours": "11 Mo at a mean 2.77 Å", "Voronoi_volume_A3": 15.1}, "guest_to_neighbours_A": {"Mo": [2.43, 2.47, 2.58, 2.6, 2.6, 2.6, 2.6, 2.84, 2.89, 3.03, 3.03]}, "guest_Voronoi_volume_A3": 13.8, "largest_move_of_the_host_A": 0.18, "guest_Bader_charge_e": -1.17, "segregation_energy_eV": -2.22}}, {"form": "interstitial, 0.2 Å from the plane", "such_places_per_nm2": 3.04, "r²SCAN": {"nearest_site_of_the_clean_cell_A": 2.18, "guest_to_neighbours_A": {"Mo": [2.35, 2.37, 2.38, 2.39, 2.39, 2.43, 2.44]}, "guest_Voronoi_volume_A3": 12.4, "largest_move_of_the_host_A": 0.24, "guest_Bader_charge_e": -1.21, "segregation_energy_eV": -1.89}}, {"form": "interstitial, 1.0 Å from the plane", "such_places_per_nm2": 3.04, "r²SCAN": {"nearest_site_of_the_clean_cell_A": 1.28, "guest_to_neighbours_A": {"Mo": [2.36, 2.38, 2.49, 2.52, 2.52, 2.63, 2.63, 2.69]}, "guest_Voronoi_volume_A3": 13.6, "largest_move_of_the_host_A": 1.28, "guest_Bader_charge_e": -1.1, "segregation_energy_eV": -1.8}}, {"form": "interstitial, 1.5 Å from the plane", "such_places_per_nm2": 3.04, "r²SCAN": {"nearest_site_of_the_clean_cell_A": 1.12, "guest_to_neighbours_A": {"Mo": [2.25, 2.31, 2.41, 2.61, 2.66, 2.67]}, "guest_Voronoi_volume_A3": 14.0, "largest_move_of_the_host_A": 1.14, "guest_Bader_charge_e": -1.05, "segregation_energy_eV": -1.15}}, {"form": "in place of Mo, 1.1 Å from the plane (the roomiest site)", "such_places_per_nm2": 3.04, "r²SCAN": {"site_without_the_guest": {"neighbours": "10 Mo at a mean 3.01 Å", "Voronoi_volume_A3": 19.8}, "guest_off_that_site_A": 0.67, "guest_to_neighbours_A": {"Mo": [2.49, 2.64, 2.65, 2.65, 2.72, 2.97, 2.99, 3.0]}, "guest_Voronoi_volume_A3": 18.8, "largest_move_of_the_host_A": 0.12, "guest_Bader_charge_e": -0.91, "segregation_energy_eV": 0.07}}], "lowest_form": {"segregation_energy_eV": {"r²SCAN": -2.22, "PBEsol": -2.04, "RPBE": -2.02}, "agreement": "The methods agree on the sign. In r²SCAN, PBEsol and RPBE the boundary binds the guest. They span 0.20 eV, or 9% of the largest."}, "cohesion": {"method": "The cell is parted at the weakest cut that was found for the clean boundary (others may be as weak) by 13 Å of vacuum, with a dipole correction, and relaxed. The change in the work of separation is the guest's energy on the faces less that in its lowest form at the boundary (Rice and Wang's measure), so a positive one strengthens it and a negative one embrittles it. This is ideal brittle parting, with no plasticity, and it matters only as far as the guest gathers there. r²SCAN relaxed 3 of the potential's forms on the faces. Some places that would also draw an added Mo atom out of the perfect crystal aren't counted for an added guest.", "lab_check": "This sort passed its lab check, of the sign of a guest's effect on cohesion in metals. Most of those measurements are loose, and the size of the change is unchecked.", "with_the_guest_in_its_lowest_form_on_or_just_under_either_face": {"form": "in place of Mo, 0.2 Å beneath the outermost plane of a face", "r²SCAN": {"site_without_the_guest": {"neighbours": "5 Mo at a mean 2.65 Å"}, "guest_to_neighbours_A": {"Mo": [2.47, 2.51, 2.51, 2.52, 2.67]}, "largest_move_of_the_host_A": 0.1, "guest_Bader_charge_e": -1.04, "change_in_work_function_eV": 0.04, "segregation_energy_eV": -3.06}, "change_in_work_of_separation_eV_per_guest": {"r²SCAN": -0.84, "PBEsol": -0.68, "RPBE": -0.79}, "at_this_coverage": {"r²SCAN": {"J_m2": -0.14, "percent_of_the_clean_work": -3.0}}, "agreement": "The methods agree on the sign. In r²SCAN, PBEsol and RPBE it lowers the work of separation of the boundary. They span 0.16 eV, or 19% of the largest."}, "with_the_guest_left_where_that_cut_finds_it": "the same form"}, "structure": {"about": "The lowest form at the boundary, relaxed in r²SCAN, in Å, from the guest outwards. The boundary is normal to z.", "cell": [[6.684, 7.389, 0.0], [-6.684, 7.389, 0.0], [0.0, 0.0, 27.151]], "atoms": "P 0.00 0.00 0.00; Mo 0.00 -1.40 -1.99; Mo 0.00 -1.51 1.96; Mo 0.00 2.58 0.02; Mo 2.18 0.61 -1.28; Mo 2.20 0.55 1.28; Mo -2.19 0.61 -1.28; Mo -2.20 0.55 1.28; Mo 0.00 1.26 2.54; Mo 0.00 1.37 -2.54; Mo 2.14 -2.12 0.22; Mo -2.15 -2.12 0.21; Mo 2.21 -0.71 -3.48; Mo -2.22 -0.71 -3.48; Mo 2.22 -0.81 3.46; Mo -2.22 -0.81 3.46; Mo 2.23 3.30 1.47; Mo -2.24 3.29 1.47; Mo 0.00 -4.01 -1.44; Mo 2.23 3.38 -1.43; Mo -2.23 3.38 -1.43; Mo 0.00 -4.12 1.48; Mo 4.45 -0.16 -0.02; Mo -4.45 -0.17 -0.02; Mo 0.00 3.92 2.89; Mo 0.00 -0.12 4.88; Mo 0.00 -0.01 -4.88; Mo 0.00 4.02 -2.85; Mo 2.23 1.94 3.95; Mo -2.23 1.94 3.95; Mo 2.22 -3.36 -2.85; Mo -2.22 -3.36 -2.85; Mo 2.23 2.05 -3.92; Mo -2.23 2.05 -3.92; Mo 2.21 -3.47 2.90; Mo -2.22 -3.47 2.90; Mo 0.00 -2.72 -4.37; Mo 4.45 -1.44 -2.14; Mo -4.46 -1.44 -2.14; Mo 4.45 -1.52 2.10; Mo -4.45 -1.52 2.10; Mo 0.00 -2.82 4.38; Mo 0.00 5.24 0.18; Mo 2.23 -4.78 0.02; Mo -2.24 -4.78 0.02; Mo 4.45 1.27 2.57; Mo -4.45 1.27 2.57; Mo 4.44 1.37 -2.55; Mo -4.45 1.37 -2.55; Mo 0.00 2.57 5.35; Mo 0.00 2.67 -5.33; Mo 2.22 -2.05 -5.80; Mo -2.23 -2.05 -5.80; Mo 2.22 -2.15 5.81; Mo -2.23 -2.15 5.81; Mo 4.45 -0.11 4.89; Mo 4.45 0.00 -4.89; Mo -4.45 -0.11 4.89; Mo -4.45 0.00 -4.89; Mo 0.00 -5.33 -3.94; Mo 2.22 0.55 6.29; Mo -2.23 0.55 6.29; Mo 2.22 0.65 -6.29; Mo -2.23 0.65 -6.29; Mo 2.23 4.57 4.39; Mo -2.23 4.57 4.38; Mo 0.00 -5.45 3.97; Mo 2.23 4.67 -4.38; Mo -2.23 4.67 -4.38; Mo 0.00 -6.76 -1.29; Mo 0.00 -6.82 1.28; Mo 0.00 -1.36 -7.25; Mo 0.00 -1.47 7.25; Mo 0.00 6.58 3.47; Mo 2.23 -4.71 -5.34; Mo -2.23 -4.71 -5.35; Mo 0.00 6.68 -3.49; Mo 2.22 -4.81 5.36; Mo -2.23 -4.81 5.36; Mo 0.00 5.24 5.81; Mo 2.22 3.24 6.78; Mo -2.23 3.24 6.78; Mo 0.00 1.23 7.75; Mo 0.00 1.33 -7.74; Mo 2.22 3.34 -6.77; Mo -2.23 3.34 -6.77; Mo 0.00 -4.05 -6.77; Mo 0.00 5.34 -5.81; Mo 0.00 -4.15 6.79; Mo 4.45 -1.36 -7.26; Mo -4.46 -1.36 -7.26; Mo 4.45 -1.47 7.26; Mo -4.46 -1.47 7.26; Mo 2.22 -0.71 -8.67; Mo -2.23 -0.71 -8.67; Mo 2.22 -0.82 8.66; Mo -2.23 -0.82 8.66; Mo 4.45 1.23 7.75; Mo -4.46 1.23 7.75; Mo 4.45 1.33 -7.74; Mo -4.46 1.33 -7.74; Mo 0.00 3.90 8.20; Mo 0.00 4.00 -8.19; Mo 2.22 -3.39 -8.19; Mo -2.23 -3.39 -8.19; Mo 2.22 -3.49 8.20; Mo -2.23 -3.49 8.20; Mo 0.00 -6.73 -6.29; Mo 0.00 -6.84 6.30; Mo 2.22 1.90 9.18; Mo -2.23 1.90 9.18; Mo 2.22 2.00 -9.17; Mo -2.23 2.00 -9.17; Mo 0.00 -2.75 -9.60; Mo -0.01 -2.86 9.62; Mo 0.00 -0.11 10.07; Mo 0.00 -0.01 -10.09; Mo 0.00 -5.39 -9.17; Mo 0.00 -5.49 9.18; Mo 2.22 4.53 9.62; Mo -2.23 4.53 9.62; Mo 0.00 6.57 8.67; Mo 2.22 4.64 -9.60; Mo -2.23 4.64 -9.60; Mo 0.00 6.68 -8.67; Mo 0.00 2.66 -10.66; Mo 0.00 2.56 10.71; Mo 4.45 -0.11 10.07; Mo -4.46 -0.11 10.07; Mo 4.45 -0.01 -10.09; Mo -4.46 -0.01 -10.09; Mo 2.22 -2.08 -11.00; Mo -2.23 -2.08 -11.00; Mo 2.22 -2.18 11.01; Mo -2.23 -2.18 11.01; Mo 2.22 0.62 11.42; Mo -2.23 0.62 11.42; Mo 2.22 0.71 -11.46; Mo -2.23 0.71 -11.46; Mo 2.22 -4.73 -10.66; Mo -2.23 -4.73 -10.66; Mo 2.22 -4.83 10.71; Mo -2.23 -4.83 10.71; Mo 0.00 5.21 11.01; Mo -0.01 5.30 -10.99; Mo 0.00 -1.38 -12.29; Mo 0.00 -1.44 12.28; Mo 2.22 3.30 -12.08; Mo -2.23 3.30 -12.08; Mo 2.22 3.21 12.14; Mo -2.23 3.21 12.14; Mo 0.00 -4.09 -12.08; Mo 0.00 -4.18 12.14; Mo 4.45 -1.38 -12.29; Mo 4.45 -1.44 12.28; Mo -4.46 -1.38 -12.29; Mo -4.46 -1.44 12.28; Mo 0.00 -6.68 -11.46; Mo 0.00 -6.77 11.42; Mo 0.00 1.34 -13.34; Mo 2.22 -0.63 13.56; Mo -2.23 -0.63 13.56; Mo 0.00 3.97 -13.55; Mo 4.45 1.33 -13.34; Mo -4.46 1.33 -13.34; Mo 2.22 -3.42 -13.55; Mo -2.23 -3.42 -13.55; Mo 0.00 6.76 13.56"}, "run_times": ["relaxations with the learned potential PET-MAD, which propose the guest's sites, 3 runs (128 to 168 atoms): 111 to 389 s each on 16 vCPUs (AMD EPYC, Intel Xeon).", "r²SCAN relaxation, 4 runs (128 to 129 atoms): 177 to 320 s each on 8 vCPUs (AMD EPYC).", "r²SCAN single point, with a search for lower electronic states, in the DFT code, 2 runs (128 to 168 atoms): 340 to 1,569 s each on 16 vCPUs (AMD EPYC).", "r²SCAN single point, with a search for lower electronic states, in the DFT code, 2 runs (128 to 168 atoms): 34 to 97 s each on one H200.", "PBEsol stresses of the perfect crystal, for its lattice, in the DFT code (1 atoms): 5 s on 16 vCPUs (AMD EPYC).", "PBEsol single point, with a search for lower electronic states, in the DFT code, 3 runs (128 to 168 atoms): 22 to 42 s each on one H200.", "PBEsol single point, with a search for lower electronic states, in the DFT code, 2 runs (128 to 168 atoms): 144 to 791 s each on 16 vCPUs (AMD EPYC, Intel Xeon).", "RPBE stresses of the perfect crystal, for its lattice, in the DFT code (1 atoms): 4 s on 16 vCPUs (AMD EPYC).", "RPBE single point, with a search for lower electronic states, in the DFT code, 3 runs (128 to 168 atoms): 16 to 32 s each on one H200.", "RPBE single point, with a search for lower electronic states, in the DFT code, 2 runs (128 to 168 atoms): 100 to 1,232 s each on 16 vCPUs (AMD EPYC, Intel Xeon).", "r²SCAN relaxation, 16 runs (168 to 169 atoms): 340 to 1,749 s each on 16 vCPUs (AMD EPYC, AMD EPYC 9755, Intel Xeon).", "r²SCAN relaxation (168 atoms): 20 s on one H100.", "r²SCAN single point, with a search for lower electronic states, in the DFT code, 6 runs (168 to 169 atoms): 46 to 156 s each on one H100.", "r²SCAN relaxation (168 atoms): 22 s on one H200.", "PBEsol single point, with a search for lower electronic states, in the DFT code (168 atoms): 41 s on one H100.", "RPBE single point, with a search for lower electronic states, in the DFT code (168 atoms): 43 s on one H100."]}